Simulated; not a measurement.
{"formula": "La2Ni5Zn2", "space_group": "R-3m", "property": "plasma frequency and Fermi velocity", "method": {"name": "r²SCAN", "program": "The DFT code and BoltzTraP2 26.3.1", "known_error": "In our tests on 28 metals, its plasma frequencies missed the measured ones by 13% in the median and were mostly too high, most of all in the magnets Fe and FeSn, at 1.7 and 2.6 times the measured."}, "notes": ["BoltzTraP2 interpolated the bands from 1740 irreducible k-points. The sums over the Fermi surface are at 300 K, without spin–orbit coupling. The plasma frequency is Drude's, unscreened. All electrons are taken to have one mean free path λ, which isn't calculated. Correlations that make electrons heavier are left out."], "structure": {"cell": {"a": 5.124, "c": 37.047}, "sites": [["La", "6c", 0, 0, 0.3543], ["La", "6c", 0, 0, 0.4433], ["Ni", "6c", 0, 0, 0.1112], ["Ni", "6c", 0, 0, 0.2227], ["Ni", "18h", 0.1666, 0.8334, 0.7242], ["Zn", "3a", 0, 0, 0], ["Zn", "9d", 0.5, 0, 0.5]], "relaxed_in": "r²SCAN", "starting_structure": "a guess, made by putting other elements into another crystal's structure, and relaxing or resizing it with learned potentials"}, "values": {"plasma_frequency_eV": 2.72, "rms_fermi_velocity_1e5_m_per_s": 3.06, "resistivity_times_mean_free_path_1e-16_ohm_m2": 21.5, "lowest_plasma_frequency_eV": 2.66, "highest_plasma_frequency_eV": 2.84, "resistivity_times_mean_free_path_along_best_axis_1e-16_ohm_m2": 20.5, "resistivity_times_mean_free_path_along_worst_axis_1e-16_ohm_m2": 22.1}, "ground_state": {"method": "r²SCAN", "program": "dft", "energy_above_hull_meV_per_atom": 46, "magnetic_order": "none"}, "notes_on_the_results": {"notes": ["The plasma frequency is 2.66 eV in the ab plane and 2.84 along c, with a root mean square of 2.72. On their own k-mesh, these sums have 0.47 states per eV and atom at the Fermi level.", "The resistivity times λ is 22.1 × 10⁻¹⁶ Ω m² in the ab plane and 20.5 along c, with a harmonic mean of 21.5."]}, "run_times": {"this_property": ["r²SCAN single point with band energies, 11 runs (18 atoms, 200 k-points): from 8 s (bands at 42 k-points) to 73 s (bands at 595 k-points) on 16 vCPUs, summing to 8.8 min.", "BoltzTraP2, band interpolation and Boltzmann transport, 5 runs (18 atoms, 13 bands): from 4 s (42 irreducible k-points) to 24 s (1,740 irreducible k-points) on 4 vCPUs (AMD EPYC), summing to 43 s.", "Together these used 2.4 vCPU-hours."]}}